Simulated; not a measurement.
{"material": "R-3m Ba₃As₂O₈(01-12) on I4mm BaSrTi₂O₆(100) [perovskite (110)]", "family": "junctions of semiconductors and insulators", "design": {"substrate": "BaSrTi2O6", "film": "Ba3As2O8", "fit": 1}, "method": "One abrupt interface between two stoichiometric slabs in vacuum, at 0 K, with the film strained to the substrate. Indices are on the axes of each space group's standard setting. Each crystal was relaxed beforehand in r²SCAN+rVV10 in VASP. The learned potential PET-MAD ranked its faces and endings, and with D3 chose the arrangement, and but for magnetic metals and some other magnets set the film's thinning and inner displacements and each slab's far face, which DFT holds as they are. r²SCAN+rVV10 in our DFT code (PAW, 480 eV, dipole correction) relaxed up to 6 Å on each side of the interface, and the same atoms of each slab alone, for up to three pairs of endings. The values are those of the pair with the highest work of separation less the cost of its two cuts, which is the potential's less what the bare slabs gain in DFT. Band edges are those of the unstrained bulk crystals in HSE06, plus any spin–orbit shift from r²SCAN in VASP, lined up by the atoms' potentials in each slab's middle, and followed to the interface along any field there.", "check_against_measurements": {"summary": "The valence offsets were compared with published measurements on 103 pairs, whatever face was measured, and the conduction offsets on 40, many of them derived from measured gaps. They were 0.91 and 0.93 eV off (root mean square). Half of the valence offsets were within 0.38 eV, but 19 missed by over 1 eV, and the worst by 3.9 eV. Sorted afterwards, those with a face that is said to be made neutral by a partly filled plane, or with a warning of a field, did no better than predicting no change, and those with a gap of over 6 eV were about 1.2 eV off. The work and the dipole are unchecked. About a fifth of the library was added after this comparison: most of its magnets, ordered alloys and semimetals, every crystal of over 24 atoms, and those with Pr, Nd or a noble gas.", "properties": {"valence offset": {"bar": "missed, with a mean error in a change of 0.92 eV, against a bar of 0.35 and 1.76 for predicting no change", "least_change_taken_as_resolved": "0.95 eV"}, "conduction offset": {"bar": "missed, with a mean error in a change of 0.70 eV, against a bar of 0.35 and 1.42 for predicting no change", "least_change_taken_as_resolved": "0.95 eV"}}}, "known_limit": "Our DFT code often warns that a k-mesh, which is shifted off Γ, lacks the crystal's symmetry. For 107 bulk crystals with that warning, the HSE06 gaps were within 0.1 eV of VASP's. Its effect on the slabs is untested.", "warnings": ["BaSrTi₂O₆ is a small ordered cell, which stands for a crystal whose mixed atoms are usually disordered. Its gap and band edges may differ from a random one's by a few tenths of an eV.", "Nothing tests how far the two crystals would react in time, or whether this interface could be grown. Other faces, endings or oxygen contents can give very different values."], "caution": "Some of these results are doubtful; see the notes after them.", "substrate": {"formula": "BaSrTi2O6", "space_group": "I4mm", "lattice_lengths_A": [5.577, 5.577, 7.928], "face": "(100)", "cells_in_the_ending": 1, "outer_planes_before_relaxing": "O₂, BaSrTi₂O₂ at 1.4 Å, O₄ at 2.8 Å (the cut goes through a plane of O₄, and leaves it partly filled, with O₂)", "on_the_relaxed_bare_face": "each element's outermost atom lies at a depth of 0.0 Å for O, 0.9 Å for Ba, 1.1 Å for Sr and 1.2 Å for Ti", "hse06_gap_eV": 3.31, "r2scan_rvv10_gap_without_spin_orbit_coupling_eV": 2.23, "spin_orbit_coupling_included": true, "bare_ionisation_energy_eV": 7.02, "bare_electron_affinity_eV": 3.72}, "film": {"formula": "Ba3As2O8", "space_group": "R-3m", "lattice_lengths_A": [5.752, 5.752, 21.204], "face": "(01-12)", "cells_in_the_ending": 1, "outer_planes_before_relaxing": "BaO, O at 0.5 Å, As at 1.2 Å, BaO₄ at 2.0 Å", "on_the_relaxed_bare_face": "each element's outermost atom lies at a depth of 0.0 Å for O, 0.5 Å for Ba and 1.2 Å for As", "note": "The lattice lengths are the unstrained crystal's, and the bare levels the strained film's.", "hse06_gap_eV": 6.27, "r2scan_rvv10_gap_without_spin_orbit_coupling_eV": 5.1, "spin_orbit_coupling_included": true, "bare_ionisation_energy_eV": 6.82, "bare_electron_affinity_eV": 0.55}, "fit": "1 cell of Ba₃As₂O₈(01-12) on 1 of BaSrTi₂O₆(100), with [2-1-10] along [010], in 44.2 Å² and 122 atoms; the film is strained by +1.5% and −3.0% in the plane and +0.6% along its normal", "values": {"valence_offset_eV": 0.1, "conduction_offset_eV": 3.07, "work_of_separation_J_per_m2": 1.17, "shortest_distance_across_A": 2.46, "interface_dipole_eV": -0.1, "alignment": "between types I and II, as the two valence edges are nearly level"}, "standard_errors": {}, "definitions": {"valence_offset_eV": "The film's valence edge less the substrate's.", "conduction_offset_eV": "The film's conduction edge less the substrate's.", "work_of_separation_J_per_m2": "The energy to part the interface into two relaxed slabs, with the film still strained.", "shortest_distance_across_A": "The shortest distance between an atom of the substrate and one of the film.", "interface_dipole_eV": "How far joining raises the film's levels against the substrate's, from where a common vacuum level puts them."}, "search": ["the learned potential PET-MAD, with D3's dispersion, relaxed 32 placings, and has a work of separation of 1.24 J/m² for this one", "BaSrTi₂O₆ ends, before relaxing and in one cell of its face, in O₂, BaSrTi₂O₂ at 1.4 Å, O₄ at 2.8 Å (the cut goes through a plane of O₄, and leaves it partly filled, with O₂)", "Ba₃As₂O₈ ends, before relaxing and in one cell of its face, in BaO, O at 0.5 Å, As at 1.2 Å, BaO₄ at 2.0 Å", "BaSrTi₂O₆'s indices are on its ordered cell's axes, and its (100) is the (110) face of its parent perovskite"], "other_endings": [], "bonding": "shortest distance across 2.46 Å (O–Sr, the film's atom first); contacts within 1.17 times their covalent radii and 0.7 Å of both atoms' shortest: O–Sr 2.3 per nm² at 2.46 Å, O–Ba 2.3 per nm² at 2.60 Å, Ba–O 6.8 per nm² at 2.64–2.88 Å", "structure": {"cell_A": [[5.577, 0.0, 0.0], [0.0, 7.928, 0.0], [0.0, 0.0, 51.2]], "symbols": "O O Ba Sr Ti Ti O O O O O O Ba Sr Ti Ti O O O O O O Ba Sr Ti Ti O O O O O O Ba Sr Ti Ti O O O O O O Ba Sr Ti Ti O O O O O O Ba Sr Ti Ti O O O O O O Ba Sr Ti Ti O O O O O Ba O As O O Ba O O As O Ba O O Ba O As O O Ba O O As O Ba O O Ba O As O O Ba O O As O Ba O O Ba O As O O Ba O O As O Ba O", "substrate_atoms": 70, "positions_from_the_learned_potential_A": [[1.21, 2.05, 6.6], [4.34, 5.78, 6.6], [5.57, 7.88, 7.52], [5.55, 3.92, 7.77], [3.04, 5.9, 7.77], [2.51, 1.96, 7.76], [2.77, 7.87, 7.64], [2.8, 3.89, 7.76], [4.06, 5.95, 9.25], [1.21, 5.86, 8.95], [1.5, 1.87, 9.25], [4.34, 1.91, 8.97], [2.77, 3.93, 10.53], [2.8, 7.92, 10.52], [5.52, 1.98, 10.48], [0.05, 5.98, 10.48], [5.57, 3.87, 10.48], [0.02, 7.84, 10.49], [1.4, 1.91, 11.89], [4.18, 1.91, 11.89], [4.19, 5.87, 11.89], [1.39, 5.87, 11.89], [0.0, 7.89, 13.28], [0.0, 3.95, 13.28], [2.79, 5.95, 13.28], [2.79, 1.98, 13.28], [2.79, 7.84, 13.28], [2.79, 3.88, 13.28], [4.19, 5.87, 14.68], [1.39, 5.87, 14.68], [1.4, 1.91, 14.68], [4.18, 1.91, 14.68], [2.79, 3.93, 16.07], [2.79, 7.92, 16.07], [0.0, 1.98, 16.07], [0.0, 5.95, 16.07], [0.0, 3.88, 16.07], [0.0, 7.84, 16.07], [1.4, 1.91, 17.46], [4.18, 1.91, 17.46], [4.19, 5.87, 17.47], [1.39, 5.87, 17.47], [0.0, 7.89, 18.86], [0.0, 3.95, 18.86], [2.79, 5.95, 18.86], [2.79, 1.98, 18.86], [2.79, 7.84, 18.86], [2.79, 3.88, 18.86], [4.18, 5.89, 20.31], [1.39, 5.87, 20.19], [1.45, 1.89, 20.27], [4.2, 1.9, 20.3], [2.81, 3.92, 21.6], [2.77, 0.0, 21.6], [5.55, 1.98, 21.67], [5.54, 6.0, 21.67], [0.05, 3.85, 21.62], [0.03, 7.85, 21.65], [1.46, 1.93, 23.08], [4.38, 1.94, 23.17], [4.45, 5.82, 23.19], [1.58, 5.91, 22.83], [0.07, 0.05, 24.97], [0.01, 3.94, 24.36], [2.66, 5.98, 24.24], [2.76, 1.98, 24.35], [2.99, 7.81, 24.27], [2.97, 3.92, 24.45], [1.44, 5.85, 25.54], [1.97, 1.76, 25.89], [2.23, 6.09, 44.6], [5.02, 5.4, 44.12], [2.24, 0.93, 43.83], [2.23, 7.25, 43.37], [3.66, 3.79, 42.55], [0.81, 3.8, 42.55], [5.03, 1.46, 42.4], [0.84, 6.99, 42.39], [3.62, 6.98, 42.39], [2.23, 3.59, 41.66], [2.23, 2.07, 40.92], [5.02, 5.36, 40.55], [2.23, 4.79, 40.44], [5.02, 0.3, 39.98], [2.24, 7.63, 39.84], [5.02, 3.02, 39.44], [5.02, 1.48, 38.76], [0.82, 5.98, 38.08], [3.65, 5.98, 38.08], [2.23, 3.63, 37.93], [3.65, 1.29, 37.78], [0.82, 1.29, 37.78], [5.02, 5.78, 37.1], [5.02, 4.26, 36.38], [2.23, 7.54, 36.06], [5.02, 6.95, 35.87], [2.23, 2.46, 35.45], [5.02, 1.88, 35.26], [2.23, 5.15, 34.95], [2.23, 3.63, 34.22], [3.61, 0.2, 33.55], [0.86, 0.2, 33.55], [5.02, 5.78, 33.39], [0.86, 3.44, 33.24], [3.61, 3.44, 33.24], [2.23, 0.0, 32.57], [2.23, 6.37, 31.93], [5.03, 1.78, 31.5], [2.23, 1.17, 31.32], [5.02, 4.63, 30.91], [2.24, 4.07, 30.77], [5.0, 7.37, 30.42], [5.03, 5.84, 29.71], [0.81, 2.37, 28.91], [3.68, 2.37, 28.97], [2.27, 0.02, 28.8], [3.64, 5.63, 28.78], [0.89, 5.64, 28.84], [5.02, 2.1, 27.96], [4.97, 0.49, 27.44], [2.27, 4.03, 27.23], [4.96, 3.14, 26.6]], "relaxed_positions_A": [[1.21, 2.05, 6.6], [4.34, 5.78, 6.6], [5.57, 7.88, 7.52], [5.55, 3.92, 7.77], [3.04, 5.9, 7.77], [2.51, 1.96, 7.76], [2.77, 7.87, 7.64], [2.8, 3.89, 7.76], [4.06, 5.95, 9.25], [1.21, 5.86, 8.95], [1.5, 1.87, 9.25], [4.34, 1.91, 8.97], [2.77, 3.93, 10.53], [2.8, 7.92, 10.52], [5.52, 1.98, 10.48], [0.05, 5.98, 10.48], [5.57, 3.87, 10.48], [0.02, 7.84, 10.49], [1.4, 1.91, 11.89], [4.18, 1.91, 11.89], [4.19, 5.87, 11.89], [1.39, 5.87, 11.89], [0.0, 7.89, 13.28], [0.0, 3.95, 13.28], [2.79, 5.95, 13.28], [2.79, 1.98, 13.28], [2.79, 7.84, 13.28], [2.79, 3.88, 13.28], [4.19, 5.87, 14.68], [1.39, 5.87, 14.68], [1.4, 1.91, 14.68], [4.18, 1.91, 14.68], [2.79, 3.93, 16.07], [2.79, 7.92, 16.07], [0.0, 1.98, 16.07], [0.0, 5.95, 16.07], [0.0, 3.88, 16.07], [0.0, 7.84, 16.07], [1.4, 1.91, 17.46], [4.18, 1.91, 17.46], [4.19, 5.87, 17.47], [1.39, 5.87, 17.47], [0.0, 7.89, 18.86], [0.0, 3.95, 18.86], [2.79, 5.95, 18.86], [2.79, 1.98, 18.86], [2.79, 7.84, 18.86], [2.79, 3.88, 18.86], [4.18, 5.89, 20.3], [1.39, 5.87, 20.19], [1.45, 1.89, 20.27], [4.2, 1.9, 20.29], [2.82, 3.92, 21.61], [2.78, 0.01, 21.62], [5.55, 1.98, 21.67], [5.54, 6.0, 21.66], [0.05, 3.86, 21.62], [0.02, 7.86, 21.65], [1.46, 1.93, 23.07], [4.38, 1.94, 23.16], [4.45, 5.82, 23.18], [1.58, 5.91, 22.82], [0.07, 0.06, 24.96], [0.01, 3.94, 24.36], [2.66, 5.97, 24.24], [2.76, 1.98, 24.35], [2.97, 7.81, 24.26], [2.96, 3.92, 24.44], [1.42, 5.85, 25.53], [1.95, 1.76, 25.88], [2.23, 6.1, 44.59], [5.02, 5.41, 44.11], [2.23, 0.95, 43.82], [2.23, 7.27, 43.36], [3.66, 3.81, 42.54], [0.8, 3.81, 42.54], [5.02, 1.48, 42.39], [0.84, 7.0, 42.38], [3.62, 7.0, 42.38], [2.23, 3.61, 41.65], [2.23, 2.08, 40.91], [5.02, 5.38, 40.54], [2.23, 4.81, 40.43], [5.02, 0.31, 39.97], [2.23, 7.64, 39.83], [5.02, 3.04, 39.43], [5.02, 1.5, 38.75], [0.82, 5.99, 38.07], [3.64, 5.99, 38.07], [2.23, 3.65, 37.92], [3.65, 1.3, 37.77], [0.82, 1.3, 37.77], [5.02, 5.8, 37.09], [5.02, 4.28, 36.37], [2.23, 7.55, 36.05], [5.02, 6.97, 35.86], [2.23, 2.47, 35.44], [5.02, 1.89, 35.25], [2.23, 5.17, 34.94], [2.23, 3.65, 34.21], [3.61, 0.21, 33.54], [0.86, 0.22, 33.54], [5.02, 5.8, 33.38], [0.86, 3.46, 33.23], [3.61, 3.46, 33.23], [2.23, 0.02, 32.56], [2.23, 6.39, 31.9], [5.02, 1.79, 31.5], [2.23, 1.19, 31.32], [5.01, 4.62, 30.91], [2.24, 4.07, 30.78], [5.0, 7.36, 30.42], [5.04, 5.83, 29.71], [0.81, 2.37, 28.89], [3.68, 2.36, 28.95], [2.26, 0.01, 28.83], [3.65, 5.62, 28.77], [0.9, 5.63, 28.85], [5.01, 2.07, 27.95], [4.98, 0.47, 27.44], [2.27, 4.01, 27.23], [4.94, 3.09, 26.58]], "largest_force_eV_per_A": 0.012}, "notes_on_the_results": {"warnings": ["BaSrTi₂O₆'s bare levels, and so the dipole, are those of its partly filled plane, and may be far from a real surface's. So may the line-up, where the crystals hardly bond.", "The joined cell has rearranged, moving an atom of O in BaSrTi₂O₆ by 2.2 Å, and another search could end elsewhere."]}, "run_times": ["structure search with the learned potential PET-MAD and D3 (122 atoms): 446 s on 16 vCPUs (AMD EPYC).", "r²SCAN+rVV10 potentials and edges of a bulk crystal in our DFT code, 2 runs (10 to 13 atoms): 8 to 10 s each on 16 vCPUs (AMD EPYC).", "HSE06 band edges of a bulk crystal in our DFT code, 2 runs (10 to 13 atoms): 11 to 15 s each on 16 vCPUs (AMD EPYC).", "r²SCAN+rVV10 relaxation of a slab in our DFT code, 3 runs (52 to 122 atoms): 42 to 469 s each on 16 vCPUs (AMD EPYC, Intel Xeon).", "r²SCAN+rVV10 single point of a slab in our DFT code, 3 runs (52 to 122 atoms): 72 to 301 s each on 16 vCPUs (Intel Xeon)."]}